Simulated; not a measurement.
{"material": "Aem2 Ta₃S₂(010) on F-43m BN(110)", "family": "metals on semiconductors and insulators", "design": {"substrate": "BN F-43m", "film": "Ta3S2", "fit": 1}, "method": "One abrupt interface between two stoichiometric slabs in vacuum, at 0 K, with the film strained to the substrate. Indices are on the axes of each space group's standard setting. Each crystal was relaxed beforehand in r²SCAN+rVV10 in VASP. The learned potential PET-MAD ranked its faces and endings, and with D3 chose the arrangement, and but for magnetic metals and some other magnets set the film's thinning and inner displacements and each slab's far face, which DFT holds as they are. r²SCAN+rVV10 in our DFT code (PAW, 480 eV, dipole correction) relaxed up to 6 Å on each side of the interface, and the same atoms of each slab alone, for up to three pairs of endings. The values are those of the pair with the highest work of separation less the cost of its two cuts, which is the potential's less what the bare slabs gain in DFT. Band edges are those of the unstrained bulk crystals in HSE06, plus any spin–orbit shift from r²SCAN in VASP, lined up by the atoms' potentials in each slab's middle, and followed to the interface along any field there.", "check_against_measurements": {"summary": "The barriers were compared with published measurements on 249 pairs, whatever face was measured and with a pair's two barriers related by its measured gap, and were 0.45 eV off for electrons and 0.53 for holes (root mean square), with the largest misses on wide gaps. Their differences between two substrates under one metal beat predicting none, though for electrons only narrowly without the gaps of over 5 eV, but those between two metals on one substrate didn't: they were 0.44 eV off against 0.38, though 70% of those measured at 0.2 eV or more had the right sign. The works were compared with those of 62 pairs, mostly from liquid drops on ceramics or glass and then raised by 28% (the median by which the solid metals' calculated surface energies exceed their liquids' measured surface tensions), and were 0.76 J/m² too high on average, most of all on nitrides, SiC and diamond, and their differences were worse than predicting none (1.04 against 0.54 J/m²). The dipole is unchecked. Where two metals' barriers were calculated to differ by 0.65 eV or more, the measured difference was typically a third of that, so a ranking of metals is the calculation's, and may not hold in real contacts. The 25 electron barriers that were calculated at 0.6 eV or less, with 1.5 eV or more for holes, were 0.5 eV too low on average. About a fifth of the library was added after this comparison: most of its magnets, ordered alloys and semimetals, every crystal of over 24 atoms, and those with Pr, Nd or a noble gas. Eleven electron barriers with those metals, seven of them Cr's, were then 0.77 eV off, or 0.43 without Cr on BN, which was 2.2 eV too low. Three more were stopped unfinished.", "properties": {"electron barrier": {"bar": "missed, with an error in a change of substrate of 0.63 eV, against a bar of 0.40 and 1.31 for predicting no change", "least_change_taken_as_resolved": "0.65 eV"}, "hole barrier": {"bar": "missed, with an error in a change of substrate of 0.80 eV, against a bar of 0.40 and 1.71 for predicting no change", "least_change_taken_as_resolved": "0.8 eV"}}, "failed": {"a barrier's change between two metals on one substrate": "an error of 0.44 eV, against a bar of 0.40 and 0.38 for predicting no change", "work of separation": "an error in a change of 1.04 J/m², against a bar of 0.45 and 0.54 for predicting no change"}}, "known_limit": "Against measurements of liquid metals on crystals with a gap, this method's works of separation did worse than predicting no change. They are those of ideal, clean faces, and can be many times the measured ones, above all on diamond, SiC and nitrides. Our DFT code often warns that a k-mesh, which is shifted off Γ, lacks the crystal's symmetry. For 107 bulk crystals with that warning, the HSE06 gaps were within 0.1 eV of VASP's. Its effect on the slabs is untested.", "warnings": ["Nothing tests how far the two crystals would react in time, or whether this interface could be grown. Other faces, endings or oxygen contents can give very different values."], "substrate": {"formula": "BN", "space_group": "F-43m", "lattice_lengths_A": [3.611, 3.611, 3.611], "face": "(110)", "cells_in_the_ending": 1, "outer_planes_before_relaxing": "BN, BN at 1.3 Å, BN at 2.6 Å", "on_the_relaxed_bare_face": "each element's outermost atom lies at a depth of 0.0 Å for N and 0.2 Å for B", "hse06_gap_eV": 5.79, "r2scan_rvv10_gap_without_spin_orbit_coupling_eV": 4.96, "spin_orbit_coupling_included": false, "bare_ionisation_energy_eV": 7.94, "bare_electron_affinity_eV": 2.15}, "film": {"formula": "Ta3S2", "space_group": "Aem2", "lattice_lengths_A": [7.476, 17.226, 5.619], "face": "(010)", "cells_in_the_ending": 1, "outer_planes_before_relaxing": "S₂, Ta₂S₂ at 1.2 Å, Ta₂ at 2.2 Å", "on_the_relaxed_bare_face": "each element's outermost atom lies at a depth of 0.0 Å for S and 1.3 Å for Ta", "note": "The lattice lengths are the unstrained crystal's, and the bare levels the strained film's.", "bare_work_function_eV": 4.92}, "fit": "2 cells of Ta₃S₂(010) on 9 of BN(110), with [100] along [1-1-4], in 83.0 Å² and 278 atoms; the film is strained by +2.5% and −3.6% in the plane and +1.0% along its normal", "values": {"electron_barrier_eV": 2.77, "hole_barrier_eV": 3.02, "work_of_separation_J_per_m2": 0.29, "shortest_distance_across_A": 3.1, "interface_dipole_eV": -0.01}, "standard_errors": {}, "definitions": {"electron_barrier_eV": "The substrate's conduction edge less the Fermi level.", "hole_barrier_eV": "The Fermi level less the substrate's valence edge.", "work_of_separation_J_per_m2": "The energy to part the interface into two relaxed slabs, with the film still strained.", "shortest_distance_across_A": "The shortest distance between an atom of the substrate and one of the film.", "interface_dipole_eV": "How far joining raises the film's levels against the substrate's, from where a common vacuum level puts them."}, "search": ["the learned potential PET-MAD, with D3's dispersion, relaxed 32 placings, and has a work of separation of 0.33 J/m² for this one", "BN ends, before relaxing and in one cell of its face, in BN, BN at 1.3 Å, BN at 2.6 Å", "Ta₃S₂ ends, before relaxing and in one cell of its face, in S₂, Ta₂S₂ at 1.2 Å, Ta₂ at 2.2 Å"], "other_endings": [], "bonding": "shortest distance across 3.10 Å (S–N, the film's atom first); contacts within 1.17 times their covalent radii and 0.7 Å of both atoms' shortest: none", "structure": {"cell_A": [[2.553, 7.221, 0.0], [-10.212, 3.611, 0.0], [0.0, 0.0, 44.8]], "symbols": "B N B N B N B N B N B N B N B N B N B N B N B N B N B N B N B N B N B N B N B N B N B N B N B N B N B N B N B N B N B N B N B N B N B N B N B N B N B N B N B N B N B N B N B N B N B N B N B N B N B N B N B N B N B N B N B N B N B N B N B N B N B N B N B N B N B N B N B N B N B N B N B N B N B N B N B N B N B N B N B N B N B N B N B N B N B N B N B N B N B N B N B N B N B N B N B N B N B N B N S S Ta Ta S S Ta Ta Ta Ta Ta Ta Ta Ta S S Ta Ta S S S S Ta Ta S S Ta Ta Ta Ta Ta Ta Ta Ta S S Ta Ta S S S S Ta Ta S S Ta Ta Ta Ta Ta Ta Ta Ta S S Ta Ta S S S S Ta Ta S S Ta Ta Ta Ta Ta Ta Ta Ta S S Ta Ta S S", "substrate_atoms": 198, "positions_from_the_learned_potential_A": [[-7.66, 7.03, 6.88], [-6.38, 6.38, 6.66], [-6.38, 5.41, 7.89], [-7.66, 4.53, 7.9], [-7.66, 3.61, 9.23], [-6.38, 6.32, 9.21], [-6.38, 5.42, 10.48], [-7.66, 4.51, 10.48], [-7.66, 7.22, 11.76], [-6.38, 6.32, 11.76], [-6.38, 5.42, 13.03], [-7.66, 4.51, 13.03], [-7.66, 3.61, 14.31], [-6.38, 6.32, 14.31], [-6.38, 5.42, 15.59], [-7.66, 4.51, 15.59], [-7.66, 3.61, 16.84], [-6.39, 6.32, 16.85], [-6.38, 5.42, 18.16], [-7.66, 4.54, 18.16], [-7.66, 3.42, 19.18], [-6.38, 6.38, 19.39], [-7.66, 10.64, 6.88], [-6.38, 9.99, 6.66], [-6.38, 9.02, 7.89], [-7.66, 8.14, 7.9], [-7.66, 7.22, 9.23], [-6.38, 9.93, 9.21], [-6.38, 9.03, 10.48], [-7.66, 8.12, 10.48], [-10.21, 3.61, 11.76], [-6.38, 9.93, 11.76], [-6.38, 9.03, 13.03], [-7.66, 8.12, 13.03], [-7.66, 7.22, 14.31], [-6.38, 9.93, 14.31], [-6.38, 9.03, 15.59], [-7.66, 8.12, 15.59], [-7.66, 7.22, 16.84], [-6.39, 9.94, 16.86], [-6.38, 9.02, 18.17], [-7.66, 8.15, 18.17], [-7.66, 7.03, 19.19], [-6.38, 9.99, 19.39], [-5.11, 7.03, 6.88], [-3.83, 6.38, 6.66], [-3.83, 5.41, 7.89], [-5.11, 4.53, 7.9], [-5.11, 3.61, 9.23], [-3.83, 6.32, 9.21], [-3.83, 5.42, 10.48], [-5.11, 4.51, 10.48], [-5.11, 7.22, 11.76], [-3.83, 6.32, 11.76], [-3.83, 5.42, 13.03], [-5.11, 4.51, 13.03], [-5.11, 3.61, 14.31], [-3.83, 6.32, 14.31], [-3.83, 5.42, 15.59], [-5.11, 4.51, 15.59], [-5.11, 3.61, 16.83], [-3.83, 6.32, 16.85], [-3.83, 5.41, 18.17], [-5.11, 4.54, 18.16], [-5.11, 3.43, 19.19], [-3.83, 6.38, 19.4], [-7.66, 3.42, 6.88], [-6.38, 2.76, 6.66], [-3.83, 9.02, 7.89], [-5.11, 8.14, 7.9], [-5.11, 7.22, 9.23], [-6.38, 2.71, 9.21], [-3.83, 9.03, 10.48], [-5.11, 8.12, 10.48], [-7.66, 3.61, 11.76], [-6.38, 2.71, 11.76], [-3.83, 9.03, 13.03], [-5.11, 8.12, 13.03], [-5.11, 7.22, 14.31], [-6.38, 2.71, 14.31], [-3.83, 9.03, 15.59], [-5.11, 8.12, 15.59], [-5.11, 7.21, 16.84], [-6.39, 2.71, 16.86], [-3.83, 9.02, 18.18], [-5.11, 8.15, 18.16], [-5.1, 7.04, 19.18], [-6.39, 2.77, 19.42], [-2.55, 7.03, 6.88], [-1.28, 6.38, 6.66], [-1.28, 5.41, 7.89], [-2.55, 4.53, 7.9], [-2.55, 3.61, 9.23], [-1.28, 6.32, 9.21], [-1.28, 5.42, 10.48], [-2.55, 4.51, 10.48], [-2.55, 7.22, 11.76], [-1.28, 6.32, 11.76], [-1.28, 5.42, 13.03], [-2.55, 4.51, 13.03], [-2.55, 3.61, 14.31], [-1.28, 6.32, 14.31], [-1.28, 5.42, 15.59], [-2.55, 4.51, 15.59], [-2.55, 3.61, 16.84], [-1.28, 6.32, 16.86], [-1.27, 5.41, 18.17], [-2.55, 4.53, 18.16], [-2.56, 3.42, 19.19], [-1.27, 6.36, 19.4], [-5.11, 3.42, 6.88], [-3.83, 2.76, 6.66], [-3.83, 1.8, 7.89], [-2.55, 8.14, 7.9], [-2.55, 7.22, 9.23], [-3.83, 2.71, 9.21], [-3.83, 1.81, 10.48], [-2.55, 8.12, 10.48], [-5.11, 3.61, 11.76], [-3.83, 2.71, 11.76], [-3.83, 1.81, 13.03], [-2.55, 8.12, 13.03], [-2.55, 7.22, 14.31], [-3.83, 2.71, 14.31], [-3.83, 1.81, 15.59], [-2.55, 8.12, 15.59], [-2.55, 7.22, 16.84], [-3.82, 2.71, 16.86], [-3.83, 1.81, 18.18], [-2.55, 8.15, 18.18], [-2.55, 7.04, 19.19], [-3.84, 2.77, 19.41], [-0.0, 3.42, 6.88], [-8.94, 6.38, 6.66], [-8.94, 5.41, 7.89], [-0.0, 0.92, 7.9], [-7.66, 10.83, 9.23], [-8.94, 6.32, 9.21], [-8.94, 5.42, 10.48], [0.0, 0.9, 10.48], [0.0, 3.61, 11.76], [-8.94, 6.32, 11.76], [-8.94, 5.42, 13.03], [0.0, 0.9, 13.03], [-7.66, 10.83, 14.31], [-8.94, 6.32, 14.31], [-8.94, 5.42, 15.59], [0.0, 0.9, 15.59], [-0.01, 0.0, 16.83], [-8.94, 6.32, 16.86], [-8.94, 5.41, 18.18], [-0.0, 0.92, 18.16], [-7.66, 10.65, 19.17], [-8.94, 6.37, 19.41], [-0.0, 7.03, 6.88], [1.28, 6.38, 6.66], [1.28, 5.41, 7.89], [-0.0, 4.53, 7.9], [0.0, 3.61, 9.23], [1.28, 6.32, 9.21], [1.28, 5.42, 10.48], [0.0, 4.51, 10.48], [0.0, 7.22, 11.76], [1.28, 6.32, 11.76], [1.28, 5.42, 13.03], [0.0, 4.51, 13.03], [0.0, 3.61, 14.31], [1.28, 6.32, 14.31], [1.28, 5.42, 15.59], [0.0, 4.51, 15.59], [-0.0, 3.61, 16.84], [1.27, 6.32, 16.86], [1.27, 5.41, 18.17], [0.0, 4.53, 18.17], [-0.0, 3.42, 19.2], [1.28, 6.38, 19.41], [-2.55, 3.42, 6.88], [-1.28, 2.76, 6.66], [-1.28, 1.8, 7.89], [-2.55, 0.92, 7.9], [0.0, 7.22, 9.23], [-1.28, 2.71, 9.21], [-1.28, 1.81, 10.48], [0.0, 8.12, 10.48], [-2.55, 3.61, 11.76], [-1.28, 2.71, 11.76], [-1.28, 1.81, 13.03], [-2.55, 0.9, 13.03], [0.0, 7.22, 14.31], [-1.28, 2.71, 14.31], [-1.28, 1.81, 15.59], [-2.55, 0.9, 15.59], [-0.0, 7.22, 16.84], [-1.28, 2.71, 16.86], [-1.28, 1.81, 18.18], [-2.56, 0.93, 18.17], [-0.0, 7.03, 19.19], [-1.28, 2.77, 19.41], [-2.78, 5.2, 38.14], [-4.55, 8.34, 38.14], [-5.83, 6.72, 36.83], [-2.77, 7.27, 36.83], [-6.05, 4.31, 36.85], [-3.97, 2.06, 36.85], [-3.75, 4.48, 35.91], [-4.84, 9.5, 35.9], [-1.71, 6.07, 34.45], [-4.26, 6.99, 34.45], [-6.4, 4.94, 34.48], [-4.64, 1.79, 34.48], [-4.86, 9.49, 33.04], [-3.75, 4.5, 33.04], [-3.95, 2.09, 32.15], [-6.05, 4.25, 32.15], [-2.78, 7.3, 32.03], [-5.86, 6.68, 32.03], [-4.56, 8.45, 30.85], [-2.87, 5.12, 30.85], [-5.41, 6.02, 29.41], [-2.01, 7.55, 29.4], [-3.3, 5.78, 28.23], [-5.32, 8.2, 28.23], [-3.49, 3.35, 28.1], [-6.5, 3.0, 28.1], [-6.3, 5.41, 27.22], [-2.31, 8.59, 27.22], [-4.26, 6.97, 25.81], [-1.7, 6.09, 25.81], [-3.84, 4.03, 25.77], [-7.19, 2.69, 25.77], [-2.29, 8.62, 24.36], [-6.3, 5.37, 24.36], [-6.53, 2.96, 23.39], [-3.48, 3.41, 23.38], [-5.32, 8.16, 23.42], [-3.27, 5.82, 23.43], [-2.02, 7.48, 22.16], [-5.34, 6.08, 22.18], [-7.89, 7.0, 38.14], [0.56, 6.54, 38.14], [-0.72, 4.91, 36.83], [-7.87, 9.07, 36.83], [-0.94, 2.5, 36.85], [-9.08, 3.86, 36.85], [-8.85, 6.29, 35.91], [0.26, 7.7, 35.9], [-6.82, 7.87, 34.45], [0.85, 5.19, 34.45], [-1.29, 3.13, 34.48], [-9.75, 3.59, 34.48], [0.25, 7.69, 33.04], [-8.86, 6.31, 33.04], [-9.06, 3.9, 32.15], [-0.94, 2.45, 32.15], [-7.88, 9.11, 32.03], [-0.75, 4.88, 32.03], [0.54, 6.65, 30.85], [-7.97, 6.92, 30.85], [-0.31, 4.21, 29.41], [-7.11, 9.36, 29.4], [-8.4, 7.58, 28.23], [-0.21, 6.4, 28.23], [-8.6, 5.15, 28.1], [-1.4, 1.19, 28.1], [-1.19, 3.6, 27.22], [-7.41, 10.39, 27.22], [0.84, 5.17, 25.81], [-6.81, 7.89, 25.81], [-8.96, 5.83, 25.77], [-2.08, 0.89, 25.77], [-7.4, 10.4, 24.34], [-1.19, 3.59, 24.34], [-1.41, 1.16, 23.39], [-8.59, 5.2, 23.4], [-0.22, 6.39, 23.41], [-8.4, 7.62, 23.42], [-7.11, 9.23, 22.15], [-0.23, 4.33, 22.12]], "relaxed_positions_A": [[-7.66, 7.03, 6.88], [-6.38, 6.38, 6.66], [-6.38, 5.41, 7.89], [-7.66, 4.53, 7.9], [-7.66, 3.61, 9.23], [-6.38, 6.32, 9.21], [-6.38, 5.42, 10.48], [-7.66, 4.51, 10.48], [-7.66, 7.22, 11.76], [-6.38, 6.32, 11.76], [-6.38, 5.42, 13.03], [-7.66, 4.51, 13.03], [-7.66, 3.61, 14.31], [-6.38, 6.32, 14.31], [-6.38, 5.42, 15.59], [-7.66, 4.51, 15.59], [-7.66, 3.6, 16.84], [-6.38, 6.31, 16.85], [-6.39, 5.4, 18.19], [-7.66, 4.53, 18.16], [-7.66, 3.43, 19.19], [-6.39, 6.37, 19.39], [-7.66, 10.64, 6.88], [-6.38, 9.99, 6.66], [-6.38, 9.02, 7.89], [-7.66, 8.14, 7.9], [-7.66, 7.22, 9.23], [-6.38, 9.93, 9.21], [-6.38, 9.03, 10.48], [-7.66, 8.12, 10.48], [-10.21, 3.61, 11.76], [-6.38, 9.93, 11.76], [-6.38, 9.03, 13.03], [-7.66, 8.12, 13.03], [-7.66, 7.22, 14.31], [-6.38, 9.93, 14.31], [-6.38, 9.03, 15.59], [-7.66, 8.12, 15.59], [-7.66, 7.21, 16.85], [-6.38, 9.92, 16.86], [-6.38, 9.02, 18.19], [-7.66, 8.15, 18.17], [-7.66, 7.05, 19.2], [-6.38, 9.99, 19.39], [-5.11, 7.03, 6.88], [-3.83, 6.38, 6.66], [-3.83, 5.41, 7.89], [-5.11, 4.53, 7.9], [-5.11, 3.61, 9.23], [-3.83, 6.32, 9.21], [-3.83, 5.42, 10.48], [-5.11, 4.51, 10.48], [-5.11, 7.22, 11.76], [-3.83, 6.32, 11.76], [-3.83, 5.42, 13.03], [-5.11, 4.51, 13.03], [-5.11, 3.61, 14.31], [-3.83, 6.32, 14.31], [-3.83, 5.42, 15.59], [-5.11, 4.51, 15.59], [-5.1, 3.6, 16.84], [-3.83, 6.31, 16.86], [-3.83, 5.4, 18.19], [-5.11, 4.53, 18.16], [-5.11, 3.43, 19.2], [-3.83, 6.36, 19.41], [-7.66, 3.42, 6.88], [-6.38, 2.76, 6.66], [-3.83, 9.02, 7.89], [-5.11, 8.14, 7.9], [-5.11, 7.22, 9.23], [-6.38, 2.71, 9.21], [-3.83, 9.03, 10.48], [-5.11, 8.12, 10.48], [-7.66, 3.61, 11.76], [-6.38, 2.71, 11.76], [-3.83, 9.03, 13.03], [-5.11, 8.12, 13.03], [-5.11, 7.22, 14.31], [-6.38, 2.71, 14.31], [-3.83, 9.03, 15.59], [-5.11, 8.12, 15.59], [-5.11, 7.21, 16.84], [-6.38, 2.71, 16.86], [-3.83, 9.01, 18.19], [-5.11, 8.14, 18.17], [-5.1, 7.03, 19.19], [-6.38, 2.76, 19.41], [-2.55, 7.03, 6.88], [-1.28, 6.38, 6.66], [-1.28, 5.41, 7.89], [-2.55, 4.53, 7.9], [-2.55, 3.61, 9.23], [-1.28, 6.32, 9.21], [-1.28, 5.42, 10.48], [-2.55, 4.51, 10.48], [-2.55, 7.22, 11.76], [-1.28, 6.32, 11.76], [-1.28, 5.42, 13.03], [-2.55, 4.51, 13.03], [-2.55, 3.61, 14.31], [-1.28, 6.32, 14.31], [-1.28, 5.42, 15.59], [-2.55, 4.51, 15.59], [-2.55, 3.6, 16.85], [-1.28, 6.31, 16.85], [-1.28, 5.4, 18.19], [-2.55, 4.53, 18.17], [-2.55, 3.43, 19.2], [-1.27, 6.36, 19.4], [-5.11, 3.42, 6.88], [-3.83, 2.76, 6.66], [-3.83, 1.8, 7.89], [-2.55, 8.14, 7.9], [-2.55, 7.22, 9.23], [-3.83, 2.71, 9.21], [-3.83, 1.81, 10.48], [-2.55, 8.12, 10.48], [-5.11, 3.61, 11.76], [-3.83, 2.71, 11.76], [-3.83, 1.81, 13.03], [-2.55, 8.12, 13.03], [-2.55, 7.22, 14.31], [-3.83, 2.71, 14.31], [-3.83, 1.81, 15.59], [-2.55, 8.12, 15.59], [-2.55, 7.21, 16.85], [-3.83, 2.7, 16.86], [-3.83, 1.79, 18.19], [-2.55, 8.14, 18.18], [-2.55, 7.03, 19.21], [-3.83, 2.77, 19.41], [-0.0, 3.42, 6.88], [-8.94, 6.38, 6.66], [-8.94, 5.41, 7.89], [-0.0, 0.92, 7.9], [-7.66, 10.83, 9.23], [-8.94, 6.32, 9.21], [-8.94, 5.42, 10.48], [0.0, 0.9, 10.48], [0.0, 3.61, 11.76], [-8.94, 6.32, 11.76], [-8.94, 5.42, 13.03], [0.0, 0.9, 13.03], [-7.66, 10.83, 14.31], [-8.94, 6.32, 14.31], [-8.94, 5.42, 15.59], [0.0, 0.9, 15.59], [0.01, -0.01, 16.84], [-8.94, 6.31, 16.86], [-8.94, 5.4, 18.19], [-0.0, 0.92, 18.16], [-7.66, 10.65, 19.2], [-8.93, 6.37, 19.41], [-0.0, 7.03, 6.88], [1.28, 6.38, 6.66], [1.28, 5.41, 7.89], [-0.0, 4.53, 7.9], [0.0, 3.61, 9.23], [1.28, 6.32, 9.21], [1.28, 5.42, 10.48], [0.0, 4.51, 10.48], [0.0, 7.22, 11.76], [1.28, 6.32, 11.76], [1.28, 5.42, 13.03], [0.0, 4.51, 13.03], [0.0, 3.61, 14.31], [1.28, 6.32, 14.31], [1.28, 5.42, 15.59], [0.0, 4.51, 15.59], [-0.0, 3.6, 16.85], [1.28, 6.31, 16.86], [1.27, 5.4, 18.19], [-0.0, 4.53, 18.17], [-0.0, 3.43, 19.22], [1.28, 6.38, 19.41], [-2.55, 3.42, 6.88], [-1.28, 2.76, 6.66], [-1.28, 1.8, 7.89], [-2.55, 0.92, 7.9], [0.0, 7.22, 9.23], [-1.28, 2.71, 9.21], [-1.28, 1.81, 10.48], [0.0, 8.12, 10.48], [-2.55, 3.61, 11.76], [-1.28, 2.71, 11.76], [-1.28, 1.81, 13.03], [-2.55, 0.9, 13.03], [0.0, 7.22, 14.31], [-1.28, 2.71, 14.31], [-1.28, 1.81, 15.59], [-2.55, 0.9, 15.59], [0.0, 7.21, 16.84], [-1.28, 2.7, 16.86], [-1.28, 1.79, 18.19], [-2.56, 0.92, 18.17], [-0.0, 7.04, 19.2], [-1.28, 2.75, 19.4], [-2.81, 5.2, 38.33], [-4.57, 8.34, 38.33], [-5.85, 6.72, 37.03], [-2.79, 7.27, 37.03], [-6.07, 4.3, 37.05], [-4.0, 2.06, 37.05], [-3.77, 4.48, 36.11], [-4.87, 9.5, 36.1], [-1.74, 6.07, 34.64], [-4.28, 6.99, 34.64], [-6.42, 4.93, 34.68], [-4.66, 1.78, 34.68], [-4.88, 9.49, 33.24], [-3.77, 4.5, 33.24], [-3.97, 2.09, 32.35], [-6.07, 4.25, 32.35], [-2.8, 7.3, 32.23], [-5.88, 6.68, 32.23], [-4.59, 8.45, 31.05], [-2.89, 5.11, 31.05], [-5.44, 6.02, 29.6], [-2.03, 7.55, 29.6], [-3.32, 5.78, 28.42], [-5.34, 8.2, 28.43], [-3.51, 3.35, 28.3], [-6.52, 3.0, 28.3], [-6.32, 5.4, 27.41], [-2.33, 8.59, 27.41], [-4.32, 6.98, 26.0], [-1.76, 6.1, 25.99], [-3.83, 4.04, 25.96], [-7.2, 2.67, 25.96], [-2.32, 8.56, 24.52], [-6.3, 5.42, 24.52], [-6.5, 2.97, 23.6], [-3.49, 3.37, 23.59], [-5.32, 8.17, 23.59], [-3.29, 5.8, 23.59], [-2.03, 7.46, 22.29], [-5.35, 6.09, 22.31], [-7.91, 7.0, 38.33], [0.53, 6.54, 38.33], [-0.74, 4.91, 37.03], [-7.9, 9.07, 37.03], [-0.96, 2.5, 37.05], [-9.1, 3.86, 37.05], [-8.87, 6.29, 36.11], [0.24, 7.7, 36.1], [-6.84, 7.87, 34.64], [0.82, 5.18, 34.64], [-1.32, 3.13, 34.68], [-9.77, 3.59, 34.68], [0.22, 7.68, 33.24], [-8.88, 6.3, 33.24], [-9.08, 3.9, 32.35], [-0.96, 2.44, 32.35], [-7.91, 9.11, 32.23], [-0.77, 4.87, 32.23], [0.52, 6.65, 31.05], [-8.0, 6.92, 31.05], [-0.33, 4.21, 29.6], [-7.13, 9.36, 29.6], [-8.42, 7.58, 28.42], [-0.24, 6.4, 28.43], [-8.62, 5.15, 28.3], [-1.42, 1.19, 28.3], [-1.21, 3.6, 27.41], [-7.44, 10.39, 27.41], [0.78, 5.17, 25.99], [-6.87, 7.9, 26.0], [-8.94, 5.84, 25.96], [-2.08, 0.86, 25.96], [-7.43, 10.35, 24.51], [-1.19, 3.62, 24.5], [-1.39, 1.17, 23.59], [-8.6, 5.16, 23.6], [-0.22, 6.38, 23.57], [-8.41, 7.59, 23.58], [-7.14, 9.21, 22.29], [-0.25, 4.31, 22.27]], "largest_force_eV_per_A": 0.248}, "run_times": ["structure search with the learned potential PET-MAD and D3 (278 atoms): 822 s on 16 vCPUs (Intel Xeon).", "r²SCAN+rVV10 potentials and edges of a bulk crystal in our DFT code (2 atoms): 5 s on 16 vCPUs (AMD EPYC).", "HSE06 band edges of a bulk crystal in our DFT code (2 atoms): 6 s on 16 vCPUs (AMD EPYC).", "r²SCAN+rVV10 relaxation of a slab in our DFT code, 3 runs (80 to 278 atoms): 154 to 1,599 s each on 16 vCPUs (AMD EPYC, Intel Xeon).", "r²SCAN+rVV10 single point of a slab in our DFT code (278 atoms): 182 s on 60 vCPUs (AMD EPYC).", "r²SCAN+rVV10 single point of a slab in our DFT code, 2 runs (80 to 198 atoms): 84 to 146 s each on 16 vCPUs (AMD EPYC)."]}